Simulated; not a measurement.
{"series": "Guests on sites of Al at the antiphase boundary on (1 1 0), with a shift of 1/2[1 -1 1] in B2 RuAl", "what_changes": "the guest", "about": "These values are gathered from the members' own records, and the series may have further members that aren't given here. A pair of members is compared in the methods that have both. The methods disagree on it if two put it in opposite orders, each by more than any stated margin, and it's otherwise too close to tell if one is within that margin. Signs are counted likewise. A percentage is null where the mean size is within the margin. Agreement between methods doesn't show that they're right.", "quantities": [{"quantity": "the segregation energy on the site nearest the fault's middle, in eV", "methods_and_checks": ["Each energy is against a site far from the fault, and is negative where the fault binds the guest. r²SCAN relaxed a member in our DFT code, with plane waves and PAW, and any other functional is a single point on that structure, scaled to its own volume but for HSE06 and TASK. These segregation energies haven't been checked against measurements."], "members": [{"member": "a vacancy of Al", "note": "The two farthest sites differ by 0.033 eV, or 4% of the largest energy near the fault, so the reference is that uncertain. r²SCAN gave the host's atoms moments of up to 0.74 μB, though it isn't a magnet. It tends to overstate metals' magnetism.", "r2SCAN": -0.862, "PBEsol": -0.997, "RPBE": -0.954}, {"member": "Mg on a site of Al", "r2SCAN": -0.489, "PBEsol": -0.433, "RPBE": -0.408}, {"member": "Si on a site of Al", "r2SCAN": 0.307, "PBEsol": 0.264, "RPBE": 0.23, "r2SCAN in VASP": 0.301}, {"member": "Sc on a site of Al", "r2SCAN": -0.366, "PBEsol": -0.322, "RPBE": -0.296}, {"member": "Ti on a site of Al", "r2SCAN": -0.043, "PBEsol": -0.045, "RPBE": -0.024}, {"member": "V on a site of Al", "r2SCAN": 0.076, "PBEsol": 0.025, "RPBE": 0.048}, {"member": "Cr on a site of Al", "note": "The guest's moment differs by over 1 μB between sites, so their energies are of unlike magnetic states. In PBEsol the largest moments at the main sites are 0, 0.7 and 0.94 μB, unlike r²SCAN's, so its energies are of another magnetic state. Every method takes the structures that r²SCAN prefers. At one or more sites, PBEsol and RPBE prefer another form or spin, so from their own lowest structures their energies would differ.", "r2SCAN": -0.102, "PBEsol": -0.042, "RPBE": -0.046}, {"member": "Mn on a site of Al", "r2SCAN": 0.001, "PBEsol": 0.017, "RPBE": 0.025}, {"member": "Fe on a site of Al", "r2SCAN": 0.014, "PBEsol": 0.005, "RPBE": 0.01}, {"member": "Co on a site of Al", "note": "In PBEsol the largest moments at the main sites are 1.29, 1.29 and 1.33 μB, unlike r²SCAN's, so its energies are of another magnetic state. r²SCAN gave the host's atoms moments of up to 0.23 μB, though it isn't a magnet. It tends to overstate metals' magnetism.", "r2SCAN": -0.109, "PBEsol": -0.263, "RPBE": -0.243}, {"member": "Ni on a site of Al", "r2SCAN": -0.207, "PBEsol": -0.249, "RPBE": -0.235}, {"member": "Cu on a site of Al", "r2SCAN": -0.359, "PBEsol": -0.342, "RPBE": -0.351}, {"member": "Ga on a site of Al", "r2SCAN": -0.054, "PBEsol": -0.061, "RPBE": -0.081}, {"member": "Ge on a site of Al", "r2SCAN": 0.169, "PBEsol": 0.127, "RPBE": 0.087}, {"member": "Zr on a site of Al", "r2SCAN": -0.149, "PBEsol": -0.131, "RPBE": -0.106}, {"member": "Nb on a site of Al", "r2SCAN": 0.109, "PBEsol": 0.082, "RPBE": 0.102}, {"member": "Mo on a site of Al", "r2SCAN": 0.13, "PBEsol": 0.067, "RPBE": 0.087}, {"member": "Ru on a site of Al", "r2SCAN": -0.27, "PBEsol": -0.525, "RPBE": -0.398}, {"member": "Pd on a site of Al", "r2SCAN": -0.55, "PBEsol": -0.478, "RPBE": -0.476}, {"member": "Hf on a site of Al", "r2SCAN": -0.042, "PBEsol": -0.039, "RPBE": -0.02}, {"member": "Ta on a site of Al", "r2SCAN": 0.249, "PBEsol": 0.212, "RPBE": 0.228}, {"member": "W on a site of Al", "r2SCAN": 0.355, "PBEsol": 0.282, "RPBE": 0.299}, {"member": "Pt on a site of Al", "r2SCAN": -0.512, "PBEsol": -0.441, "RPBE": -0.422, "r2SCAN in VASP": -0.525}], "agreement": {"margin": 0.01, "all methods": {"on_each_member's_sign": {"agree": 21, "disagree": 0, "too_close_to_tell": 2}, "on_each_pair's_order": {"agree": 233, "disagree": 11, "too_close_to_tell": 9}}, "PBEsol against r2SCAN": {"on_each_member's_sign": {"agree": 21, "disagree": 0, "too_close_to_tell": 2}, "on_each_pair's_order": {"agree": 236, "disagree": 10, "too_close_to_tell": 7}, "mean_difference": -0.0253, "mean_absolute_difference_as_percent_of_the_mean_size": 23.5, "mean_absolute_difference_in_changes_between_members_as_percent_of_their_mean_size": 24.2}, "RPBE against r2SCAN": {"on_each_member's_sign": {"agree": 21, "disagree": 0, "too_close_to_tell": 2}, "on_each_pair's_order": {"agree": 239, "disagree": 7, "too_close_to_tell": 7}, "mean_difference": -0.0104, "mean_absolute_difference_as_percent_of_the_mean_size": 22.0, "mean_absolute_difference_in_changes_between_members_as_percent_of_their_mean_size": 21.9}, "r2SCAN in VASP against r2SCAN": {"on_each_member's_sign": {"agree": 2, "disagree": 0}, "on_each_pair's_order": {"agree": 1, "disagree": 0}, "mean_difference": -0.0095, "mean_absolute_difference_as_percent_of_the_mean_size": 2.3, "mean_absolute_difference_in_changes_between_members_as_percent_of_their_mean_size": 0.9}}}, {"quantity": "the segregation energy on the next site, 3.2 Å from the fault's middle, in eV", "methods_and_checks": ["Each energy is against a site far from the fault, and is negative where the fault binds the guest. r²SCAN relaxed a member in our DFT code, with plane waves and PAW, and any other functional is a single point on that structure, scaled to its own volume but for HSE06 and TASK. These segregation energies haven't been checked against measurements."], "members": [{"member": "a vacancy of Al", "note": "The two farthest sites differ by 0.033 eV, or 4% of the largest energy near the fault, so the reference is that uncertain. r²SCAN gave the host's atoms moments of up to 0.74 μB, though it isn't a magnet. It tends to overstate metals' magnetism.", "r2SCAN": 0.099, "PBEsol": -0.094, "RPBE": -0.107}, {"member": "Mg on a site of Al", "r2SCAN": -0.139, "PBEsol": -0.141, "RPBE": -0.138}, {"member": "Si on a site of Al", "r2SCAN": 0.168, "PBEsol": 0.16, "RPBE": 0.156, "r2SCAN in VASP": 0.166}, {"member": "Sc on a site of Al", "r2SCAN": -0.042, "PBEsol": -0.044, "RPBE": -0.045}, {"member": "Ti on a site of Al", "r2SCAN": 0.072, "PBEsol": 0.069, "RPBE": 0.063}, {"member": "V on a site of Al", "r2SCAN": 0.157, "PBEsol": 0.144, "RPBE": 0.135}, {"member": "Cr on a site of Al", "note": "The guest's moment differs by over 1 μB between sites, so their energies are of unlike magnetic states. In PBEsol the largest moments at the main sites are 0, 0.7 and 0.94 μB, unlike r²SCAN's, so its energies are of another magnetic state. Every method takes the structures that r²SCAN prefers. At one or more sites, PBEsol and RPBE prefer another form or spin, so from their own lowest structures their energies would differ.", "r2SCAN": 0.163}, {"member": "Mn on a site of Al", "r2SCAN": 0.099, "PBEsol": 0.106, "RPBE": 0.089}, {"member": "Fe on a site of Al", "r2SCAN": 0.117, "PBEsol": 0.129, "RPBE": 0.105}, {"member": "Co on a site of Al", "note": "In PBEsol the largest moments at the main sites are 1.29, 1.29 and 1.33 μB, unlike r²SCAN's, so its energies are of another magnetic state. r²SCAN gave the host's atoms moments of up to 0.23 μB, though it isn't a magnet. It tends to overstate metals' magnetism.", "r2SCAN": 0.106, "PBEsol": 0.101, "RPBE": 0.084}, {"member": "Ni on a site of Al", "r2SCAN": 0.091, "PBEsol": 0.061, "RPBE": 0.048}, {"member": "Cu on a site of Al", "r2SCAN": 0.013, "PBEsol": -0.015, "RPBE": -0.031}, {"member": "Ga on a site of Al", "r2SCAN": 0.005, "PBEsol": -0.001, "RPBE": -0.007}, {"member": "Ge on a site of Al", "r2SCAN": 0.115, "PBEsol": 0.104, "RPBE": 0.095}, {"member": "Zr on a site of Al", "r2SCAN": 0.071, "PBEsol": 0.061, "RPBE": 0.057}, {"member": "Nb on a site of Al", "r2SCAN": 0.175, "PBEsol": 0.162, "RPBE": 0.154}, {"member": "Mo on a site of Al", "r2SCAN": 0.25, "PBEsol": 0.228, "RPBE": 0.217}, {"member": "Ru on a site of Al", "r2SCAN": 0.158, "PBEsol": 0.135, "RPBE": 0.126}, {"member": "Pd on a site of Al", "r2SCAN": 0.02, "PBEsol": -0.004, "RPBE": -0.014}, {"member": "Hf on a site of Al", "r2SCAN": 0.071, "PBEsol": 0.061, "RPBE": 0.057}, {"member": "Ta on a site of Al", "r2SCAN": 0.185, "PBEsol": 0.173, "RPBE": 0.166}, {"member": "W on a site of Al", "r2SCAN": 0.281, "PBEsol": 0.26, "RPBE": 0.25}, {"member": "Pt on a site of Al", "r2SCAN": 0.061, "PBEsol": 0.036, "RPBE": 0.029, "r2SCAN in VASP": 0.056}]}]}